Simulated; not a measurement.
{"title": "Diffusion of P through ordered TiAlN₂, as an interstitial", "series": ["Light impurities in ordered TiAlN₂, between the sites", "P in conducting nitrides, between the sites"], "method": "Plane-wave PAW DFT in VASP 6.6.1, in a neutral periodic cell of the ideal crystal, of fixed size, with no spin–orbit coupling. The supercells have no spin, though PBEsol tested the guest's main structures for a moment. The learned potentials PET-OMat-S 1.0 and PET-MAD-S 1.6 proposed structures and shaped the optimiser's steps, and give none of the values. r²SCAN relaxed them with quicker settings: a coarse 2×2×2 k-mesh, a smearing of 0.2 eV, a cutoff of 400 eV, and softer PAW datasets, some with fewer semicore shells. Those also gave the guest's force constants, by central differences with the host held still. Its final energies are single points at 500 eV, with the recommended or harder datasets, on a 5×5×5 mesh in the coarse mesh's density (Harris's energy), extrapolated from a smearing of 0.1 eV to none. For those each structure was given any symmetry that it had within 0.1 Å, and stretched to those datasets' lattice, which was relaxed at 800 eV. r²SCAN+rVV10, PBEsol and RPBE gave single points at those structures on the coarse mesh, stretched to each one's own lattice (for r²SCAN+rVV10 only to first order, by the pressure), and take r²SCAN's correction for the mesh and its force constants. Each relaxed its own gases and elements.", "search": "Between them the potentials found 52 forms and tried 254 paths. r²SCAN's runs on those that could matter numbered 62 for single points, 7 for relaxations and 10 for searches for saddles. Each new saddle that converged was followed down to its ends. Twenty random cases were searched again, harder and from another seed but with the same potentials. They gave no path that was over 0.02 eV (1%) lower. The guest may push out a host atom that stays near, but the crystal has no other defect. In a real film, grain boundaries are often much faster than the lattice.", "definitions": "A migration barrier is the highest saddle of the lowest path found on which the guest can travel without end in those directions, over its lowest form. Directions are on the conventional cell's three axes. The diffusivity is a lone interstitial's, from harmonic transition-state theory for each hop found, summed over the crystal's network of them. It counts only the guest's own vibrations, and leaves out the host's, tunnelling, recrossing, expansion, melting and changes of phase. The theory fails where a barrier is under a few kT, and an error of 0.1 eV is 0.75 decades at 400 °C. The activation energy and D₀ are those of the tangent to ln D against 1/kT. The permeability is the interstitials' steady flux times a film's thickness, with 1 bar of each named gas on one side and no guest on the other. It assumes a dilute solution, surfaces in equilibrium with the gases, and that no compound of the guest forms, so under a reactive gas it's only a coefficient, to be scaled down to the guest's real activity. A relaxation volume is the defect's swelling of the crystal at a fixed shape: the rise in the cell's pressure times its volume, over the bulk modulus for an even scaling of the perfect crystal. A free crystal's can differ much where the crystal is anisotropic or its atoms shift under pressure, and a small one even in sign. The strain energy is roughly what the even swelling would release, and hasn't been taken off.", "known_errors": "We found no sound measurement for this sort of guest and host, so these values are unchecked. In tests, a still finer mesh moved barriers by up to 0.04 eV (3%) in eight cases, harder datasets at 600 eV by up to 0.01 eV (1%) in six, and a self-consistent density by as much in five. The fine mesh's own correction can be 0.2 eV (about 10%), so the path that the coarse one chose may not be quite the lowest. The cell's size wasn't tested. Relaxation volumes come from the coarse mesh, and were up to 12% off for five interstitials, and probably about 20% for copper's vacancy, though one doubtful test gave 50%. A hop that seemed to lie well under the highest had only one single point, which can miss its top.", "doubts": ["Some of these results are doubtful; see the notes after them."], "host": {"name": "ordered TiAlN₂", "structure": "rock salt with its two metals in the γ-LiFeO₂ order, as a model of the random alloy", "space_group": "I4_1/amd (141)", "r²SCAN lattice constants, Å": [4.155, 4.155, 8.318], "r²SCAN bulk modulus, under a uniform stretch with no relaxation, GPa": 278, "supercell": "128 sites, about 12 Å or more from their images", "formation energy, eV per atom": {"r²SCAN": -1.56, "r²SCAN+rVV10": -1.63, "PBEsol": -1.52, "RPBE": -1.14}, "r²SCAN mean Bader charges, e": {"Ti": 1.82, "Al": 2.46, "N": -2.14}}, "traps": "In r²SCAN, the Al vacancy binds this guest by 3.61 eV. That vacancy isn't a plain one: when alone a host atom takes another element's site, and with the guest a host atom takes another element's site. In r²SCAN, the N vacancy binds this guest by 6.36 eV. In r²SCAN, the Ti vacancy binds this guest by 3.47 eV. That vacancy isn't a plain one: when alone a host atom takes another element's site, and with the guest a host atom takes another element's site. With vacancies in equilibrium, r²SCAN has at most about 10^-20 of the guests as interstitials at 400 °C. So a measured diffusivity would be that much lower, unless the guest moves faster with vacancies, which wasn't calculated. Such traps lower the effective diffusivity, but not the steady permeation by interstitials.", "values": {"migration barrier within the (0 0 1) plane, eV": {"static": {"r²SCAN": 2.12, "r²SCAN+rVV10": 2.13, "PBEsol": 1.81, "RPBE": 1.87}, "with zero-point energies": {"r²SCAN": 2.1, "r²SCAN+rVV10": 2.11, "PBEsol": 1.79, "RPBE": 1.85}}, "migration barrier in all three dimensions, eV": {"static": {"r²SCAN": 2.35, "r²SCAN+rVV10": 2.35, "PBEsol": 2.03, "RPBE": 2.09}, "with zero-point energies": {"r²SCAN": 2.34, "r²SCAN+rVV10": 2.34, "PBEsol": 2.01, "RPBE": 2.08}}, "agreement": "r²SCAN, r²SCAN+rVV10, PBEsol and RPBE put the lowest static barrier from 1.81 to 2.13 eV, a spread of 15% of r²SCAN's value.", "diffusivity in the fastest direction": {"direction, in r²SCAN at 400 °C": "within the (0 0 1) plane", "log₁₀ D, with D in m²/s": {"100 °C": {"r²SCAN": -34.9, "r²SCAN+rVV10": -35.0, "PBEsol": -31.3, "RPBE": -31.5}, "400 °C": {"r²SCAN": -22.2, "r²SCAN+rVV10": -22.3, "PBEsol": -20.4, "RPBE": -20.4}, "800 °C": {"r²SCAN": -16.5, "r²SCAN+rVV10": -16.5, "PBEsol": -15.4, "RPBE": -15.4}}, "activation energy at 400 °C, eV": {"r²SCAN": 2.09, "r²SCAN+rVV10": 2.09, "PBEsol": 1.81, "RPBE": 1.83}, "log₁₀ D₀ at 400 °C, with D₀ in m²/s": {"r²SCAN": -6.6, "r²SCAN+rVV10": -6.6, "PBEsol": -6.8, "RPBE": -6.8}}, "diffusivity in the slowest direction": {"direction, in r²SCAN at 400 °C": "along [0 0 1]", "log₁₀ D, with D in m²/s": {"100 °C": {"r²SCAN": -38.3, "r²SCAN+rVV10": -38.3, "PBEsol": -33.9, "RPBE": -34.8}, "400 °C": {"r²SCAN": -24.2, "r²SCAN+rVV10": -24.2, "PBEsol": -21.7, "RPBE": -22.2}, "800 °C": {"r²SCAN": -17.7, "r²SCAN+rVV10": -17.7, "PBEsol": -16.2, "RPBE": -16.5}}, "activation energy at 400 °C, eV": {"r²SCAN": 2.34, "r²SCAN+rVV10": 2.34, "PBEsol": 2.0, "RPBE": 2.07}, "log₁₀ D₀ at 400 °C, with D₀ in m²/s": {"r²SCAN": -6.7, "r²SCAN+rVV10": -6.7, "PBEsol": -6.7, "RPBE": -6.7}}, "log₁₀ of the permeability in the fastest direction, in atoms m⁻¹ s⁻¹": {"under P₂": {"100 °C": {"r²SCAN": -102.0, "r²SCAN+rVV10": -100.6, "PBEsol": -92.9, "RPBE": -92.8}, "400 °C": {"r²SCAN": -48.7, "r²SCAN+rVV10": -48.0, "PBEsol": -43.8, "RPBE": -43.7}, "800 °C": {"r²SCAN": -24.0, "r²SCAN+rVV10": -23.6, "PBEsol": -21.0, "RPBE": -21.0}}, "under PH₃ and H₂": {"100 °C": {"r²SCAN": -108.3, "r²SCAN+rVV10": -107.0, "PBEsol": -100.5, "RPBE": -97.0}, "400 °C": {"r²SCAN": -49.8, "r²SCAN+rVV10": -49.1, "PBEsol": -45.6, "RPBE": -43.6}, "800 °C": {"r²SCAN": -22.6, "r²SCAN+rVV10": -22.1, "PBEsol": -20.1, "RPBE": -18.8}}}}, "the lowest form, in r²SCAN": {"form": "The guest is on a site of N, 0.09 Å from its centre. Site with no atom of its own within 0.7 Å: N (2.9 Å from the guest). An atom of N (2.9 Å from the guest) lies off the sites, or shares one. An atom of N (2.9 Å from the guest) lies off the sites, or shares one.", "guest's nearest atoms' distances, Å": {"Al": [2.22, 2.25, 2.25], "Ti": [2.25, 2.27, 2.32], "N": [2.87, 2.87]}, "guest's Bader charge, e": -1.92, "guest's Bader volume, Å³": 17.9, "quanta of the guest's vibrations, meV": [56, 57, 64], "relaxation volume, Å³": 23.3, "strain energy of the fixed cell, eV": 0.41, "atoms around the guest (x y z from it, Å)": "Al 0.31 0.00 -2.20; Ti -2.22 0.00 0.37; Al 0.09 2.25 0.15; Al 0.09 -2.25 0.15; Ti 2.27 0.00 0.15; Ti 0.08 0.00 2.31; N 0.12 2.16 -1.88; N 0.12 -2.16 -1.88; N -1.51 0.00 -2.51; N -2.49 0.00 -1.57; N -2.06 -2.12 0.28; N -2.06 2.12 0.28; N 0.08 2.11 2.15; N 0.08 -2.11 2.15; N 2.20 2.10 0.24; N 2.20 -2.10 0.24; N 2.24 0.00 -2.08; N -2.01 0.00 2.43; N 2.17 0.00 2.34; Ti -1.97 -1.98 -1.96; Ti -1.97 1.98 -1.96"}, "the highest saddle for travel within the (0 0 1) plane, in r²SCAN": {"on a hop in which": "the guest moves 0.68 Å", "form": "The guest lies 1.15 Å from the nearest site, which is one of Al. Site with no atom of its own within 0.7 Å: Al (1.1 Å from the guest). An atom of Al (2.0 Å from the guest) lies off the sites, or shares one.", "guest's nearest atoms' distances, Å": {"N": [1.71, 1.72], "Al": [2.05]}, "guest's Bader charge, e": 0.47, "guest's Bader volume, Å³": 10.8, "quanta of the guest's vibrations across the path, meV": [59, 75], "relaxation volume, Å³": 22.4, "strain energy of the fixed cell, eV": 0.38, "atoms around the guest (x y z from it, Å)": "N 0.33 -0.88 1.43; N 0.34 1.56 -0.64; Al 0.80 -1.34 -1.32; Al 0.38 1.68 1.50; Ti -1.80 -0.72 1.28; Ti -1.83 1.28 -0.77; N -2.03 -0.85 -0.97; N -1.80 1.40 1.46; Ti 2.41 -0.75 1.27; Ti 2.42 1.31 -0.79; N 2.56 -0.85 -0.98; N 0.31 -0.80 -2.95; N 2.37 1.35 1.42; N 0.34 -2.98 -0.70; Ti 0.32 1.31 -2.88; Al 0.31 -2.92 1.29; Ti -1.82 -2.81 -0.81; Al -1.78 -0.78 -2.89"}, "the highest saddle for travel in all three dimensions, in r²SCAN": {"on a hop in which": "the guest moves 1.28 Å and an atom of Al moves 1.11 Å", "form": "The guest lies 1.24 Å from the nearest site, which is one of Al. Site with no atom of its own within 0.7 Å: Al (1.2 Å from the guest). An atom of Al (2.0 Å from the guest) lies off the sites, or shares one.", "guest's nearest atoms' distances, Å": {"N": [1.79, 1.79], "Al": [2.01], "Ti": [2.05]}, "guest's Bader charge, e": 0.19, "guest's Bader volume, Å³": 10.7, "quanta of the guest's vibrations, meV": [35, 40, 93], "relaxation volume, Å³": 22.0, "strain energy of the fixed cell, eV": 0.36, "atoms around the guest (x y z from it, Å)": "N -0.99 -1.48 -0.19; N 1.48 0.99 0.19; Al -1.42 1.42 0.00; Ti 1.45 -1.45 0.00; Ti -0.83 -1.16 2.03; Ti 1.16 0.83 -2.03; N -0.97 0.97 -2.08; N -0.97 0.97 2.08; Al 1.29 0.92 2.12; Al -0.92 -1.29 -2.12; N 1.27 -1.24 2.21; N 1.24 -1.27 -2.21; Ti -3.00 -1.24 -0.01; Ti 1.24 3.00 0.01; N -0.91 3.13 -0.11; N -3.13 0.91 0.11; Al -0.87 -3.37 -0.01; Al 3.37 0.87 0.01"}, "path": {"about": "These hops can be repeated without end, with any steps between forms that differ by under 0.35 Å, which are taken to have no barrier and aren't listed. Energies here are r²SCAN's with the quicker settings, which can be 0.1 eV or more off, over form A, which is the lowest. A form with no energy wasn't fully relaxed in DFT, and its shape may be a learned potential's.", "forms": {"A": {"energy, eV": 0.0, "form": "The guest is on a site of N, 0.09 Å from its centre. Site with no atom of its own within 0.7 Å: N (2.9 Å from the guest). An atom of N (2.9 Å from the guest) lies off the sites, or shares one. An atom of N (2.9 Å from the guest) lies off the sites, or shares one.", "guest's nearest atoms' distances, Å": {"Al": [2.22, 2.25, 2.25], "Ti": [2.25, 2.27, 2.32], "N": [2.87, 2.87]}}, "B": {"energy, eV": 0.69, "form": "The guest is on a site of N, 0.13 Å from its centre. Site with no atom of its own within 0.7 Å: N (3.1 Å from the guest). An atom of N (2.3 Å from the guest) lies off the sites, or shares one. An atom of N (3.7 Å from the guest) lies off the sites, or shares one.", "guest's nearest atoms' distances, Å": {"Ti": [2.21, 2.25, 2.26], "Al": [2.25, 2.25, 2.26], "N": [2.32]}}, "C": {"energy, eV": 1.37, "form": "The guest is on a site of N, 0.34 Å from its centre. An atom of N (1.6 Å from the guest) lies off the sites, or shares one.", "guest's nearest atoms' distances, Å": {"N": [1.62]}}, "D": {"energy, eV": 1.31, "form": "The guest lies 0.96 Å from the nearest site, which is one of N.", "guest's nearest atoms' distances, Å": {"N": [1.63], "Al": [2.05]}}, "E": {"energy, eV": 1.84, "form": "The guest lies 1.08 Å from the nearest site, which is one of Al. Site with no atom of its own within 0.7 Å: Al (1.1 Å from the guest). An atom of Al (2.0 Å from the guest) lies off the sites, or shares one.", "guest's nearest atoms' distances, Å": {"N": [1.7, 1.7, 2.16], "Al": [2.04]}}, "F": {"energy, eV": null, "form": "The guest lies 1.38 Å from the nearest site, which is one of N.", "guest's nearest atoms' distances, Å": {"N": [1.81, 1.84], "Al": [2.08, 2.08]}}}, "hops": [{"from": "A", "to": "B", "in which": "an atom of N moves 0.97 Å and an atom of N moves 0.91 Å", "top, eV": 1.9}, {"from": "B", "to": "C", "in which": "an atom of N moves 1.47 Å", "top, eV": 1.86}, {"from": "C", "to": "D", "top, eV": null, "note": "No saddle was shown to join these forms. The path is a learned potential's or a straight one, which DFT checked only by single points."}, {"from": "D", "to": "E", "in which": "the guest moves 1.05 Å", "top, eV": 1.95}, {"from": "E", "to": "F", "in which": "the guest moves 0.68 Å", "top, eV": 2.04}, {"from": "F", "to": "E", "in which": "the guest moves 0.68 Å", "top, eV": 2.04}, {"from": "E", "to": "D", "in which": "the guest moves 1.05 Å", "top, eV": 1.95}, {"from": "D", "to": "C", "top, eV": null, "note": "No saddle was shown to join these forms. The path is a learned potential's or a straight one, which DFT checked only by single points."}, {"from": "C", "to": "B", "in which": "an atom of N moves 1.47 Å", "top, eV": 1.86}, {"from": "B", "to": "A", "in which": "an atom of N moves 0.97 Å and an atom of N moves 0.91 Å", "top, eV": 1.9}]}, "notes_on_the_results": {"doubts": ["The fixed cell holds 0.41 eV of strain with the lowest interstitial, and in a larger one its energy would probably be lower by half of that or more.", "The fixed cell holds 0.38 eV of strain with the highest saddle, and in a larger one its energy would probably be lower by half of that or more.", "The fixed cell holds 0.36 eV of strain with the highest saddle of a further direction, and in a larger one its energy would probably be lower by half of that or more.", "At a limiting saddle it's mostly the host's atoms that move, so its prefactor assumes a quantum of 20 meV for them."]}, "run_times": ["a perfect crystal, relaxed in r²SCAN in VASP, 4 runs (1 to 8 atoms): 50 to 2,509 s each on 32 vCPUs (AMD EPYC).", "a perfect crystal, relaxed in PBEsol in VASP, 3 runs (1 to 8 atoms): 27 to 818 s each on 32 vCPUs (AMD EPYC).", "a perfect crystal, relaxed in RPBE in VASP, 3 runs (1 to 8 atoms): 27 to 925 s each on 32 vCPUs (AMD EPYC).", "a perfect crystal, relaxed in r²SCAN+rVV10 in VASP, 3 runs (1 to 8 atoms): 52 to 1,733 s each on 32 vCPUs (AMD EPYC).", "a reference gas, relaxed in r²SCAN in VASP, with its vibrations, 4 runs (2 to 4 atoms): 186 to 377 s each on 16 vCPUs (AMD EPYC).", "a reference gas, relaxed in PBEsol in VASP, with its vibrations, 4 runs (2 to 4 atoms): 65 to 195 s each on 16 vCPUs (AMD EPYC, Intel Xeon).", "a reference gas, relaxed in RPBE in VASP, with its vibrations, 4 runs (2 to 4 atoms): 90 to 185 s each on 16 vCPUs (AMD EPYC).", "a reference gas, relaxed in r²SCAN+rVV10 in VASP, with its vibrations, 4 runs (2 to 4 atoms): 446 to 1,448 s each on 16 vCPUs (AMD EPYC).", "single points in r²SCAN and r²SCAN+rVV10 in VASP, with Bader charges by critic2, and r²SCAN's levels on the fine mesh, 9 runs (128 to 129 atoms): 3,148 to 15,925 s each on 32 vCPUs (AMD EPYC, Intel Xeon).", "a PBEsol single point in VASP, on the coarse mesh, 9 runs (128 to 129 atoms): 707 to 1,477 s each on 16 vCPUs (AMD EPYC, Intel Xeon).", "a RPBE single point in VASP, on the coarse mesh, 9 runs (128 to 129 atoms): 746 to 1,480 s each on 16 vCPUs (AMD EPYC, Intel Xeon).", "a search for forms and paths with the learned potential PET-OMat-S 1.0, which only proposes structures (129 atoms): 2,922 s on 8 vCPUs (AMD EPYC).", "a search for forms and paths with the learned potential PET-MAD-S 1.6, which only proposes structures (129 atoms): 5,814 s on 8 vCPUs (AMD EPYC).", "the choice of the next runs, with any further paths from the learned potential PET-OMat-S 1.0, 8 runs: 2 to 351 s each on 4 vCPUs (AMD EPYC, Intel Xeon).", "a r²SCAN single point in VASP, to screen a proposed structure, 62 runs (129 atoms): 536 to 1,430 s each on 16 vCPUs (AMD EPYC, Intel Xeon).", "a r²SCAN relaxation in VASP, with the guest's force constants, 7 runs (129 atoms): 1,619 to 7,365 s each on 32 vCPUs (AMD EPYC, Intel Xeon).", "a r²SCAN search for a saddle in VASP, with the guest's force constants and a descent to its ends, 8 runs (129 atoms): 1,584 to 6,906 s each on 32 vCPUs (AMD EPYC, Intel Xeon).", "a r²SCAN search for a saddle in VASP, from an elastic band, with the guest's force constants and a descent to its ends, 2 runs (129 atoms): 11,292 to 16,817 s each on 32 vCPUs (AMD EPYC).", "PBEsol single points in VASP, with and without spin, 2 runs (129 atoms): 1,726 to 2,052 s each on 16 vCPUs (AMD EPYC, Intel Xeon)."]}